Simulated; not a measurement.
{"formula": "LaGaOS2", "space_group": "Pca2_1", "property": "effective masses", "method": {"name": "r²SCAN without spin–orbit coupling or phonons, as the bare bands' conductivity masses, averaged over each edge's carriers at 300 K", "program": "The DFT code and BoltzTraP2 26.3.1", "known_error": "In our tests against HSE06 with spin–orbit coupling, r²SCAN's mean masses were 8% off for the electrons of 12 semiconductors and 13% off for the holes of nine, which were mostly too light."}, "notes": ["A carrier's mass is the harmonic mean over directions.", "The distance to the next band is the least at one k-point, among the states within 0.1 eV of the edge.", "The remaining notes are on the crystal's structure and ground state.", "The gap in r²SCAN is typically 20 to 30% too narrow, by our tests."], "caution": "The crystal's structure or ground state is in some doubt; see the notes after the results.", "structure": {"cell": {"a": 5.909, "b": 11.695, "c": 5.845}, "sites": [["La", "4a", 0.0011, 0.103, 0], ["Ga", "4a", 0.0758, 0.4009, 0.4155], ["O", "4a", 0.2495, 0.9991, 0.2479], ["S", "4a", 0.0091, 0.7745, 0.0024], ["S", "4a", 0.048, 0.4197, 0.0204]], "relaxed_in": "r²SCAN", "starting_structure": "a guess, made by putting other elements into another crystal's structure, and relaxing or resizing it with learned potentials"}, "values": {"electron_mass_mₑ": 1.9, "electron_masses_by_direction_mₑ": {"along c": 1.4, "along a": 1.5, "along b": 4.0}, "electron_density_of_states_mass_mₑ": 1.7, "effective_density_of_conduction_states_at_300_K_per_cm3": 5.5e+19, "conduction_bottom_at": "Γ", "distance_to_the_next_conduction_band_eV": 0.35, "hole_mass_mₑ": 1.4, "hole_masses_by_direction_mₑ": {"along c": 1.2, "along a": 1.2, "along b": 1.8}, "hole_density_of_states_mass_mₑ": 1.8, "effective_density_of_valence_states_at_300_K_per_cm3": 6e+19, "valence_top_at": "Γ", "distance_to_the_next_valence_band_eV": 0.0}, "ground_state": {"method": "r²SCAN", "program": "dft", "energy_above_hull_meV_per_atom": 0, "magnetic_order": "none"}, "notes_on_the_results": {"notes": ["The remaining notes are on the crystal's structure and ground state.", "Learned potentials relaxed some other structures of this formula and put them higher, and DFT didn't calculate them, so one may still be lower."]}, "run_times": {"this_property": ["r²SCAN single point with band energies, 6 runs (20 atoms, 24 k-points): from 23 s (bands at 36 k-points) to 2.5 min (bands at 320 k-points) on 16 vCPUs, summing to 6.6 min.", "BoltzTraP2, band interpolation and Boltzmann transport (20 atoms, 7 bands, 377 irreducible k-points): 10 s on 4 vCPUs (AMD EPYC).", "Together these used 1.8 vCPU-hours."]}}